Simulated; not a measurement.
{"series": "Ions by the loss of Me from GeMeₙ(OH), in the gas", "what_changes": "the number of Me ligands, n", "about": "These values are gathered from the members' own records, and the series may have further members that aren't given here. A pair of members is compared in the methods that have both. The methods disagree on it if two put it in opposite orders, each by more than any stated margin, and it's otherwise too close to tell if one is within that margin. Signs are counted likewise. A percentage is null where the mean size is within the margin. Agreement between methods doesn't show that they're right.", "quantities": [{"quantity": "the threshold at 0 K of dissociative attachment, with the electron on what is lost, in eV", "methods_and_checks": ["A threshold is the least energy that an electron has to bring for the parts at rest, with no barrier or resonance calculated, and a negative one means that the step gives out energy. Single points in PySCF, in a triple-zeta basis with diffuse functions (quadruple zeta for CCSD(T)), on ωB97X-D3(BJ) structures, with a shared spin–orbit shift and, unless the value is vertical, zero-point energy. A member may never have been made. Each ion has the lowest form that any start reached. Other isomers weren't searched for, and may lie lower. Thresholds of attachment aren't checked against measurements."], "members": [{"member": "e⁻ + GeMe(OH) → Ge(OH) + CH3⁻", "ωB97M-V": 2.73, "PBE0-D3(BJ)": 2.8, "r²SCAN-D4": 2.73, "B2GP-PLYP-D3(BJ)": 2.79, "CCSD(T)": 2.74}, {"member": "e⁻ + GeMe3(OH) → GeMe2(OH) + CH3⁻", "ωB97M-V": 3.35, "PBE0-D3(BJ)": 3.38, "r²SCAN-D4": 3.25, "B2GP-PLYP-D3(BJ)": 3.41, "CCSD(T)": 3.41}], "agreement": {"margin": 0.05, "all methods": {"on_each_member's_sign": {"agree": 2, "disagree": 0}, "on_each_pair's_order": {"agree": 1, "disagree": 0}}, "PBE0-D3(BJ) against ωB97M-V": {"on_each_member's_sign": {"agree": 2, "disagree": 0}, "on_each_pair's_order": {"agree": 1, "disagree": 0}, "mean_difference": 0.05, "mean_absolute_difference_as_percent_of_the_mean_size": 1.6, "mean_absolute_difference_in_changes_between_members_as_percent_of_their_mean_size": 6.5}, "r²SCAN-D4 against ωB97M-V": {"on_each_member's_sign": {"agree": 2, "disagree": 0}, "on_each_pair's_order": {"agree": 1, "disagree": 0}, "mean_difference": -0.05, "mean_absolute_difference_as_percent_of_the_mean_size": 1.6, "mean_absolute_difference_in_changes_between_members_as_percent_of_their_mean_size": 16.1}, "B2GP-PLYP-D3(BJ) against ωB97M-V": {"on_each_member's_sign": {"agree": 2, "disagree": 0}, "on_each_pair's_order": {"agree": 1, "disagree": 0}, "mean_difference": 0.06, "mean_absolute_difference_as_percent_of_the_mean_size": 2.0, "mean_absolute_difference_in_changes_between_members_as_percent_of_their_mean_size": 0.0}, "CCSD(T) against ωB97M-V": {"on_each_member's_sign": {"agree": 2, "disagree": 0}, "on_each_pair's_order": {"agree": 1, "disagree": 0}, "mean_difference": 0.035, "mean_absolute_difference_as_percent_of_the_mean_size": 1.2, "mean_absolute_difference_in_changes_between_members_as_percent_of_their_mean_size": 8.1}}}]}